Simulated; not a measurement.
{"series": "Local modes of N_Ga in wurtzite GaN, by charge", "what_changes": "the charge", "about": "These values are gathered from the members' own records, and the series may have further members that aren't given here. A pair of members is compared in the methods that have both. The methods disagree on it if two put it in opposite orders, each by more than any stated margin, and it's otherwise too close to tell if one is within that margin. Signs are counted likewise. A percentage is null where the mean size is within the margin. Agreement between methods doesn't show that they're right.", "quantities": [{"quantity": "the harmonic wavenumber of the highest local vibrational mode of the defect's light atoms and their neighbours, in cm⁻¹", "methods_and_checks": ["Plane-wave PAW DFT in VASP, by finite displacements, in cells of 64 to 224 sites. Each method relaxes the defect itself, on one fixed lattice. A mode counts as local only outside the host's phonon bands, so a defect with none may still vibrate faster than one whose mode lies in a gap between them. Another method's value is for the mode that is highest in r²SCAN, though it may not be that method's own highest. It's r²SCAN's value times their ratio, which may be from a smaller cell or fewer k-points. A small v is a vacancy. For modes of heavier atoms, r²SCAN passed a check against 45 measured lines in semiconductors, with none in an oxide. It found no mode for one. Its harmonic values of the rest were 2.0% off on average and 9% at worst, and its changes between defects in one host were 8% off, with the right sign in 269 of the 270 that were over 3%. HSE06 was about 2% off, and PBEsol and RPBE 3 to 4% too low."], "members": [{"member": "0", "note": "In r²SCAN it lies 3% above the host's phonon bands, but so near them that the longest longitudinal optical waves, which the cell lacks, may reach it. The light atom with the largest share is N (29%), which is nearest to N at 1.55 Å and N at 1.55 Å. Its form may be metastable in r²SCAN. The defect's other atoms may have a mode that lies higher, and above the bands. It's sensitive to the cell's size.", "r²SCAN": 761.0, "PBEsol": 729.0, "RPBE": 745.0}, {"member": "+1", "note": "In r²SCAN it lies 4% above the host's phonon bands, but so near them that the longest longitudinal optical waves, which the cell lacks, may reach it. The light atom with the largest share is N (44%), which is nearest to N at 1.48 Å and N at 1.49 Å.", "r²SCAN": 772.0, "HSE06": 874.0, "PBEsol": 786.0, "RPBE": 765.0}, {"member": "+2", "note": "In r²SCAN it lies 55% above the host's phonon bands. The light atom with the largest share is N (61%), which is nearest to N at 1.31 Å and N at 1.41 Å.", "r²SCAN": 1153.0, "HSE06": 1275.0, "PBEsol": 1145.0, "RPBE": 872.0}, {"member": "+3", "note": "In r²SCAN it lies 52% above the host's phonon bands. The light atom with the largest share is N (62%), which is nearest to N at 1.31 Å and N at 1.40 Å.", "r²SCAN": 1126.0, "HSE06": 1241.0, "PBEsol": 1125.0, "RPBE": 1053.0}], "agreement": {"margin": 10.0, "all methods": {"on_each_member's_sign": {"agree": 4, "disagree": 0}, "on_each_pair's_order": {"agree": 5, "disagree": 1}}, "PBEsol against r²SCAN": {"on_each_member's_sign": {"agree": 4, "disagree": 0}, "on_each_pair's_order": {"agree": 6, "disagree": 0}, "mean_difference": -6.75, "mean_absolute_difference_as_percent_of_the_mean_size": 1.4, "mean_absolute_difference_in_changes_between_members_as_percent_of_their_mean_size": 9.5}, "RPBE against r²SCAN": {"on_each_member's_sign": {"agree": 4, "disagree": 0}, "on_each_pair's_order": {"agree": 5, "disagree": 1}, "mean_difference": -94.2, "mean_absolute_difference_as_percent_of_the_mean_size": 9.9, "mean_absolute_difference_in_changes_between_members_as_percent_of_their_mean_size": 57.5}, "HSE06 against r²SCAN": {"on_each_member's_sign": {"agree": 3, "disagree": 0}, "on_each_pair's_order": {"agree": 3, "disagree": 0}, "mean_difference": 113.0, "mean_absolute_difference_as_percent_of_the_mean_size": 11.1, "mean_absolute_difference_in_changes_between_members_as_percent_of_their_mean_size": 5.2}}}]}